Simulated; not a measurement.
{"series": "4 layers of H-MoTe₂, stacked as AbA BcB CaC AbA", "what_changes": "the vertical field", "about": "These values are gathered from the members' own records, and the series may have further members that aren't given here. A pair of members is compared in the methods that have both. The methods disagree on it if two put it in opposite orders, each by more than any stated margin, and it's otherwise too close to tell if one is within that margin. Signs are counted likewise. A percentage is null where the mean size is within the margin. Agreement between methods doesn't show that they're right.", "quantities": [{"quantity": "the gap in the stack, in eV", "methods_and_checks": ["Plane-wave PAW DFT in VASP, for free-standing layers with static nuclei, each in its method's own structure. Any values in HSE06 or the RPA are instead single points on the r²SCAN+rVV10 structures. Each layer's type of structure is assumed, and it may never have been made in that form. A stacking's letters are its planes' sites from the bottom, with capitals for the anions and a space between layers. A step is the electrostatic potential in the vacuum above less that below. The response to a field wasn't checked against measurements. The atoms are held."], "members": [{"member": "−2 V/nm", "r²SCAN+rVV10": 0.834, "rev-vdW-DF2": 0.794, "LDA": 0.777, "HSE06": 1.137}, {"member": "−1 V/nm", "r²SCAN+rVV10": 1.024, "rev-vdW-DF2": 0.852, "LDA": 0.805}, {"member": "−0.4 V/nm", "r²SCAN+rVV10": 1.031, "rev-vdW-DF2": 0.841, "LDA": 0.783}, {"member": "0 V/nm", "r²SCAN+rVV10": 1.007, "rev-vdW-DF2": 0.815, "LDA": 0.755, "HSE06": 1.336}, {"member": "+0.4 V/nm", "r²SCAN+rVV10": 0.926, "rev-vdW-DF2": 0.778, "LDA": 0.722}, {"member": "+1 V/nm", "r²SCAN+rVV10": 0.774, "rev-vdW-DF2": 0.689, "LDA": 0.662}, {"member": "+2 V/nm", "r²SCAN+rVV10": 0.521, "rev-vdW-DF2": 0.519, "LDA": 0.537, "HSE06": 0.823}], "agreement": {"margin": 0.003, "all methods": {"on_each_member's_sign": {"agree": 7, "disagree": 0}, "on_each_pair's_order": {"agree": 18, "disagree": 3}}, "rev-vdW-DF2 against r²SCAN+rVV10": {"on_each_member's_sign": {"agree": 7, "disagree": 0}, "on_each_pair's_order": {"agree": 19, "disagree": 2}, "mean_difference": -0.118, "mean_absolute_difference_as_percent_of_the_mean_size": 13.6, "mean_absolute_difference_in_changes_between_members_as_percent_of_their_mean_size": 43.4}, "LDA against r²SCAN+rVV10": {"on_each_member's_sign": {"agree": 7, "disagree": 0}, "on_each_pair's_order": {"agree": 18, "disagree": 3}, "mean_difference": -0.154, "mean_absolute_difference_as_percent_of_the_mean_size": 18.1, "mean_absolute_difference_in_changes_between_members_as_percent_of_their_mean_size": 58.7}, "HSE06 against r²SCAN+rVV10": {"on_each_member's_sign": {"agree": 3, "disagree": 0}, "on_each_pair's_order": {"agree": 3, "disagree": 0}, "mean_difference": 0.311, "mean_absolute_difference_as_percent_of_the_mean_size": 39.5, "mean_absolute_difference_in_changes_between_members_as_percent_of_their_mean_size": 5.6}}}]}